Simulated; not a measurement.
{"formula": "BaAg2F8", "space_group": "I-4", "property": "infrared spectrum", "method": {"name": "r²SCAN, from the harmonic vibrations at Γ and the Born charges", "program": "dft", "known_error": "In our tests of r²SCAN on 200 measured infrared and Raman lines of 41 crystals, half of the frequencies were within 1.6% and nine in ten within 7%, soft ones worst, but no intensity was compared with a measurement."}, "notes": ["By symmetry, the optical modes are 15A, seen in Raman spectra alone; and 16B + 16E, seen in both Raman and infrared spectra.", "Only a few kinds of bond are examined in naming a mode's motion, so it may also stretch others.", "The lines are at their harmonic, transverse frequencies. Stability away from Γ wasn't calculated. Intensities are areas, averaged over directions and for a mole of the formula as it's written. A relative one has the largest as 100, and is null where symmetry forbids the line. Brackets give the direction of the field that is absorbed. Only the main shares of the kinetic energy are given.", "The remaining notes are on the crystal's structure and ground state.", "In our tests on oxides and fluorides of Cu or Ag that is beyond divalent, the gap in r²SCAN was typically 45 to 65% narrower than HSE06's, which may itself be too wide."], "values": {"infrared_active_lines": 32, "strongest_line_cm-1": 579, "its_intensity_km_per_mol": 840, "total_intensity_km_per_mol": 1827, "highest_polar_longitudinal_frequency_cm-1": 637, "lines": [{"frequency_cm-1": 39, "symmetry": "E (⊥ c)", "relative_intensity": 0, "raman_active": true, "kinetic_energy": "F 51%, Ag 42%", "motion": "shifts AgF₄ groups"}, {"frequency_cm-1": 48, "symmetry": "B (∥ c)", "relative_intensity": 0, "raman_active": true, "kinetic_energy": "F 73%, Ag 18%", "motion": "turns AgF₄ groups"}, {"frequency_cm-1": 54, "symmetry": "B (∥ c)", "relative_intensity": 0, "raman_active": true, "kinetic_energy": "Ag 55%, F 37%", "motion": "shifts AgF₄ groups"}, {"frequency_cm-1": 56, "symmetry": "A", "relative_intensity": null, "raman_active": true, "kinetic_energy": "Ag 63%, F 37%", "motion": "shifts AgF₄ groups"}, {"frequency_cm-1": 61, "symmetry": "E (⊥ c)", "relative_intensity": 4, "raman_active": true, "kinetic_energy": "Ba 50%, Ag 28%, F 22%"}, {"frequency_cm-1": 73, "symmetry": "E (⊥ c)", "relative_intensity": 1, "raman_active": true, "kinetic_energy": "F 52%, Ba 31%, Ag 17%"}, {"frequency_cm-1": 79, "symmetry": "A", "relative_intensity": null, "raman_active": true, "kinetic_energy": "F 65%, Ag 35%"}, {"frequency_cm-1": 84, "symmetry": "E (⊥ c)", "relative_intensity": 2, "raman_active": true, "kinetic_energy": "F 40%, Ba 30%, Ag 29%"}, {"frequency_cm-1": 85, "symmetry": "A", "relative_intensity": null, "raman_active": true, "kinetic_energy": "Ag 58%, F 42%", "motion": "shifts AgF₄ groups"}, {"frequency_cm-1": 88, "symmetry": "B (∥ c)", "relative_intensity": 1, "raman_active": true, "kinetic_energy": "F 49%, Ba 26%, Ag 25%"}, {"frequency_cm-1": 97, "symmetry": "B (∥ c)", "relative_intensity": 0, "raman_active": true, "kinetic_energy": "Ba 50%, Ag 26%, F 24%"}, {"frequency_cm-1": 103, "symmetry": "E (⊥ c)", "relative_intensity": 2, "raman_active": true, "kinetic_energy": "F 65%, Ba 24%", "motion": "turns AgF₄ groups"}, {"frequency_cm-1": 105, "symmetry": "A", "relative_intensity": null, "raman_active": true, "kinetic_energy": "F 70%, Ag 30%"}, {"frequency_cm-1": 112, "symmetry": "B (∥ c)", "relative_intensity": 3, "raman_active": true, "kinetic_energy": "F 49%, Ba 40%"}, {"frequency_cm-1": 116, "symmetry": "A", "relative_intensity": null, "raman_active": true, "kinetic_energy": "F 92%", "motion": "turns AgF₄ groups"}, {"frequency_cm-1": 134, "symmetry": "E (⊥ c)", "relative_intensity": 5, "raman_active": true, "kinetic_energy": "F 59%, Ag 21%, Ba 20%"}, {"frequency_cm-1": 141, "symmetry": "B (∥ c)", "relative_intensity": 1, "raman_active": true, "kinetic_energy": "F 76%", "motion": "turns AgF₄ groups"}, {"frequency_cm-1": 149, "symmetry": "E (⊥ c)", "relative_intensity": 5, "raman_active": true, "kinetic_energy": "F 90%", "motion": "turns AgF₄ groups"}, {"frequency_cm-1": 150, "symmetry": "A", "relative_intensity": null, "raman_active": true, "kinetic_energy": "F 92%", "motion": "turns AgF₄ groups"}, {"frequency_cm-1": 171, "symmetry": "B (∥ c)", "relative_intensity": 0, "raman_active": true, "kinetic_energy": "F 84%", "motion": "turns AgF₄ groups"}, {"frequency_cm-1": 195, "symmetry": "A", "relative_intensity": null, "raman_active": true, "kinetic_energy": "F 96%", "motion": "bends AgF₄ groups"}, {"frequency_cm-1": 201, "symmetry": "E (⊥ c)", "relative_intensity": 2, "raman_active": true, "kinetic_energy": "F 93%", "motion": "bends AgF₄ groups"}, {"frequency_cm-1": 203, "symmetry": "B (∥ c)", "relative_intensity": 6, "raman_active": true, "kinetic_energy": "F 83%, Ag 15%", "motion": "bends AgF₄ groups"}, {"frequency_cm-1": 215, "symmetry": "B (∥ c)", "relative_intensity": 11, "raman_active": true, "kinetic_energy": "F 82%", "motion": "bends AgF₄ groups"}, {"frequency_cm-1": 226, "symmetry": "A", "relative_intensity": null, "raman_active": true, "kinetic_energy": "F 88%", "motion": "bends AgF₄ groups"}, {"frequency_cm-1": 229, "symmetry": "E (⊥ c)", "relative_intensity": 1, "raman_active": true, "kinetic_energy": "F 91%", "motion": "bends AgF₄ groups"}, {"frequency_cm-1": 241, "symmetry": "B (∥ c)", "relative_intensity": 6, "raman_active": true, "kinetic_energy": "F 89%", "motion": "bends AgF₄ groups"}, {"frequency_cm-1": 246, "symmetry": "E (⊥ c)", "relative_intensity": 6, "raman_active": true, "kinetic_energy": "F 84%, Ag 15%", "motion": "bends AgF₄ groups"}, {"frequency_cm-1": 249, "symmetry": "A", "relative_intensity": null, "raman_active": true, "kinetic_energy": "F 90%", "motion": "bends AgF₄ groups"}, {"frequency_cm-1": 261, "symmetry": "B (∥ c)", "relative_intensity": 0, "raman_active": true, "kinetic_energy": "F 90%", "motion": "bends AgF₄ groups"}, {"frequency_cm-1": 261, "symmetry": "E (⊥ c)", "relative_intensity": 0, "raman_active": true, "kinetic_energy": "F 89%", "motion": "bends AgF₄ groups"}, {"frequency_cm-1": 262, "symmetry": "A", "relative_intensity": null, "raman_active": true, "kinetic_energy": "F 86%", "motion": "bends AgF₄ groups"}, {"frequency_cm-1": 270, "symmetry": "E (⊥ c)", "relative_intensity": 2, "raman_active": true, "kinetic_energy": "F 89%", "motion": "bends AgF₄ groups"}, {"frequency_cm-1": 274, "symmetry": "B (∥ c)", "relative_intensity": 0, "raman_active": true, "kinetic_energy": "F 91%", "motion": "bends AgF₄ groups"}, {"frequency_cm-1": 289, "symmetry": "A", "relative_intensity": null, "raman_active": true, "kinetic_energy": "F 96%", "motion": "bends AgF₄ groups"}, {"frequency_cm-1": 483, "symmetry": "A", "relative_intensity": null, "raman_active": true, "kinetic_energy": "F 99%", "motion": "stretches Ag–F antisymmetrically"}, {"frequency_cm-1": 487, "symmetry": "E (⊥ c)", "relative_intensity": 2, "raman_active": true, "kinetic_energy": "F 100%", "motion": "stretches Ag–F antisymmetrically"}, {"frequency_cm-1": 489, "symmetry": "B (∥ c)", "relative_intensity": 0, "raman_active": true, "kinetic_energy": "F 100%", "motion": "stretches Ag–F antisymmetrically"}, {"frequency_cm-1": 530, "symmetry": "E (⊥ c)", "relative_intensity": 2, "raman_active": true, "kinetic_energy": "F 98%", "motion": "stretches Ag–F symmetrically"}, {"frequency_cm-1": 531, "symmetry": "B (∥ c)", "relative_intensity": 0, "raman_active": true, "kinetic_energy": "F 96%", "motion": "stretches Ag–F"}, {"frequency_cm-1": 534, "symmetry": "A", "relative_intensity": null, "raman_active": true, "kinetic_energy": "F 97%", "motion": "stretches Ag–F"}, {"frequency_cm-1": 575, "symmetry": "A", "relative_intensity": null, "raman_active": true, "kinetic_energy": "F 73%, Ag 27%", "motion": "stretches Ag–F antisymmetrically"}, {"frequency_cm-1": 579, "symmetry": "E (⊥ c)", "relative_intensity": 100, "raman_active": true, "kinetic_energy": "F 72%, Ag 28%", "motion": "stretches Ag–F antisymmetrically"}, {"frequency_cm-1": 586, "symmetry": "B (∥ c)", "relative_intensity": 5, "raman_active": true, "kinetic_energy": "F 74%, Ag 26%", "motion": "stretches Ag–F antisymmetrically"}, {"frequency_cm-1": 607, "symmetry": "B (∥ c)", "relative_intensity": 14, "raman_active": true, "kinetic_energy": "F 74%, Ag 26%", "motion": "stretches Ag–F antisymmetrically"}, {"frequency_cm-1": 609, "symmetry": "E (⊥ c)", "relative_intensity": 32, "raman_active": true, "kinetic_energy": "F 74%, Ag 26%", "motion": "stretches Ag–F antisymmetrically"}, {"frequency_cm-1": 614, "symmetry": "A", "relative_intensity": null, "raman_active": true, "kinetic_energy": "F 77%, Ag 23%", "motion": "stretches Ag–F antisymmetrically"}]}, "structure": {"cell": {"a": 9.769, "c": 7.175}, "sites": [["Ag", "8g", 0.1607, 0.2166, 0.6182], ["Ba", "2a", 0, 0, 0], ["Ba", "2c", 0, 0.5, 0.25], ["F", "8g", 0.0213, 0.827, 0.7011], ["F", "8g", 0.041, 0.7822, 0.2878], ["F", "8g", 0.105, 0.6065, 0.9562], ["F", "8g", 0.1577, 0.2482, 0.025]], "relaxed_in": "r²SCAN", "starting_structure": "a guess, made by putting other elements into another crystal's structure, and relaxing or resizing it with learned potentials"}, "ground_state": {"method": "r²SCAN", "program": "dft", "energy_above_hull_meV_per_atom": 0, "magnetic_order": "none"}, "notes_on_the_results": {"notes": ["The Born charges, as means over directions and each element's atoms, are 2.20 for Ag, 2.90 for Ba and −0.91 for F. A line's dipole needn't follow from the mean Born charges, since their principal values run from 1.34 to 2.78 for Ag and from −1.88 to −0.34 for F."]}, "run_times": {"this_property": ["r²SCAN DFPT Γ-point phonons, permittivity and Born charges with their ground state (22 atoms, 45 k-points, further k-points of its own for the field's response): 1.9 min on 16 vCPUs (Intel Xeon)."]}}